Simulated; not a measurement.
{"material": "P2₁2₁2₁ Ag₂SiO₃(001) on Pnma Rb₂ZnCl₄(001)", "family": "junctions of semiconductors and insulators", "design": {"substrate": "Rb2ZnCl4", "film": "Ag2SiO3", "fit": 1}, "method": "One abrupt interface between two stoichiometric slabs in vacuum, at 0 K, with the film strained to the substrate. Indices are on the axes of each space group's standard setting. Each crystal was relaxed beforehand in r²SCAN+rVV10 in VASP. The learned potential PET-MAD ranked its faces and endings, and with D3 chose the arrangement, and but for magnetic metals and some other magnets set the film's thinning and inner displacements and each slab's far face, which DFT holds as they are. r²SCAN+rVV10 in our DFT code (PAW, 480 eV, dipole correction) relaxed up to 6 Å on each side of the interface, and the same atoms of each slab alone, for up to three pairs of endings. The values are those of the pair with the highest work of separation less the cost of its two cuts, which is the potential's less what the bare slabs gain in DFT. Band edges are those of the unstrained bulk crystals in HSE06, plus any spin–orbit shift from r²SCAN in VASP, lined up by the atoms' potentials in each slab's middle, and followed to the interface along any field there.", "check_against_measurements": {"summary": "The valence offsets were compared with published measurements on 103 pairs, whatever face was measured, and the conduction offsets on 40, many of them derived from measured gaps. They were 0.91 and 0.93 eV off (root mean square). Half of the valence offsets were within 0.38 eV, but 19 missed by over 1 eV, and the worst by 3.9 eV. Sorted afterwards, those with a face that is said to be made neutral by a partly filled plane, or with a warning of a field, did no better than predicting no change, and those with a gap of over 6 eV were about 1.2 eV off. The work and the dipole are unchecked. About a fifth of the library was added after this comparison: most of its magnets, ordered alloys and semimetals, every crystal of over 24 atoms, and those with Pr, Nd or a noble gas.", "properties": {"valence offset": {"bar": "missed, with a mean error in a change of 0.92 eV, against a bar of 0.35 and 1.76 for predicting no change", "least_change_taken_as_resolved": "0.95 eV"}, "conduction offset": {"bar": "missed, with a mean error in a change of 0.70 eV, against a bar of 0.35 and 1.42 for predicting no change", "least_change_taken_as_resolved": "0.95 eV"}}}, "warnings": ["Only those faces of Rb₂ZnCl₄ that have small cells were tried, so it may have one of lower energy.", "Nothing tests how far the two crystals would react in time, or whether this interface could be grown. Other faces, endings or oxygen contents can give very different values."], "caution": "Some of these results are doubtful; see the notes after them.", "substrate": {"formula": "Rb2ZnCl4", "space_group": "Pnma", "lattice_lengths_A": [9.216, 7.102, 12.592], "face": "(001)", "cells_in_the_ending": 1, "outer_planes_before_relaxing": "RbCl₂, RbZnCl₂ at 1.2 Å", "on_the_relaxed_bare_face": "each element's outermost atom lies at a depth of 0.0 Å for Cl, 0.4 Å for Rb and 1.4 Å for Zn", "hse06_gap_eV": 5.96, "r2scan_rvv10_gap_without_spin_orbit_coupling_eV": 5.14, "spin_orbit_coupling_included": true, "bare_ionisation_energy_eV": 7.74, "bare_electron_affinity_eV": 1.77}, "film": {"formula": "Ag2SiO3", "space_group": "P2_12_12_1", "lattice_lengths_A": [4.551, 6.998, 9.953], "face": "(001)", "cells_in_the_ending": 1, "outer_planes_before_relaxing": "Ag, O at 0.7 Å, Ag at 1.6 Å, SiO₂ at 2.3 Å", "on_the_relaxed_bare_face": "each element's outermost atom lies at a depth of 0.0 Å for Ag, 0.4 Å for O and 1.8 Å for Si", "note": "The lattice lengths are the unstrained crystal's, and the bare levels the strained film's.", "hse06_gap_eV": 2.02, "r2scan_rvv10_gap_without_spin_orbit_coupling_eV": 0.99, "spin_orbit_coupling_included": true, "bare_ionisation_energy_eV": 6.34, "bare_electron_affinity_eV": 4.32}, "fit": "2 cells of Ag₂SiO₃(001) on 1 of Rb₂ZnCl₄(001), with [010] along [010], in 65.5 Å² and 162 atoms; the film is strained by +1.5% and +1.2% in the plane and −2.2% along its normal", "values": {"valence_offset_eV": 1.49, "conduction_offset_eV": -2.46, "work_of_separation_J_per_m2": 0.7, "shortest_distance_across_A": 2.02, "interface_dipole_eV": 0.09, "alignment": "straddling (type I), with the lower conduction edge in Ag₂SiO₃ and the higher valence edge in Ag₂SiO₃"}, "standard_errors": {}, "definitions": {"valence_offset_eV": "The film's valence edge less the substrate's.", "conduction_offset_eV": "The film's conduction edge less the substrate's.", "work_of_separation_J_per_m2": "The energy to part the interface into two relaxed slabs, with the film still strained.", "shortest_distance_across_A": "The shortest distance between an atom of the substrate and one of the film.", "interface_dipole_eV": "How far joining raises the film's levels against the substrate's, from where a common vacuum level puts them."}, "search": ["the learned potential PET-MAD, with D3's dispersion, relaxed 32 placings, and has a work of separation of 0.70 J/m² for this one", "Rb₂ZnCl₄ ends, before relaxing and in one cell of its face, in RbCl₂, RbZnCl₂ at 1.2 Å", "Ag₂SiO₃ ends, before relaxing and in one cell of its face, in Ag, O at 0.7 Å, Ag at 1.6 Å, SiO₂ at 2.3 Å", "Ag₂SiO₃ is chiral, and the search may have laid it in either hand"], "other_endings": [], "bonding": "shortest distance across 2.02 Å (O–Zn, the film's atom first); contacts within 1.17 times their covalent radii and 0.7 Å of both atoms' shortest: O–Zn 1.5 per nm² at 2.02 Å, Ag–Cl 6.1 per nm² at 2.44–2.66 Å, O–Rb 4.6 per nm² at 2.79–2.86 Å, Ag–Rb 4.6 per nm² at 3.10–3.51 Å", "structure": {"cell_A": [[7.102, 0.0, 0.0], [0.0, 9.216, 0.0], [0.0, 0.0, 56.0]], "symbols": "Rb Cl Cl Cl Cl Rb Zn Zn Rb Cl Cl Cl Cl Rb Rb Cl Cl Cl Cl Rb Zn Zn Rb Cl Cl Cl Cl Rb Rb Cl Cl Cl Cl Rb Zn Zn Rb Cl Cl Cl Cl Rb Ag O Ag Si O O O O Si Ag O Ag Ag O Ag Si O O O O Si Ag O Ag Ag O Ag Si O O O O Si Ag O Ag Ag O Ag Si O O O O Si Ag O Ag Ag O Ag Si O O O O Si Ag O Ag Ag O Ag Si O O O O Si Ag O Ag Ag O Ag Si O O O O Si Ag O Ag Ag O Ag Si O O O O Si Ag O Ag Ag O Ag Si O O O O Si Ag O Ag Ag O Ag Si O O O O Si Ag O Ag", "substrate_atoms": 42, "positions_from_the_learned_potential_A": [[5.35, 4.99, 6.76], [3.61, 7.66, 6.94], [7.06, 7.68, 6.92], [5.32, 1.89, 7.58], [1.76, 4.46, 7.66], [1.78, 1.1, 7.94], [1.77, 6.72, 7.82], [5.32, 2.57, 9.73], [5.33, 8.08, 9.91], [5.31, 4.8, 10.01], [1.76, 7.49, 9.99], [3.53, 1.63, 10.74], [0.02, 1.64, 10.75], [1.78, 4.44, 11.04], [1.78, 9.06, 12.91], [3.51, 6.26, 13.17], [0.04, 6.26, 13.17], [1.78, 2.93, 13.99], [5.33, 0.18, 14.03], [5.33, 3.45, 14.1], [5.33, 7.15, 14.16], [1.78, 2.06, 16.1], [1.78, 5.77, 16.16], [1.78, 9.04, 16.22], [5.33, 6.29, 16.26], [3.59, 2.96, 17.09], [7.06, 2.96, 17.09], [5.33, 0.16, 17.35], [5.34, 4.94, 19.17], [3.45, 8.15, 19.6], [6.96, 8.0, 19.73], [5.55, 2.19, 20.98], [1.8, 4.92, 19.67], [1.69, 1.74, 20.12], [1.73, 6.99, 20.48], [5.73, 3.17, 23.21], [5.09, 8.53, 22.35], [5.19, 5.32, 22.27], [1.79, 7.37, 22.74], [4.05, 1.74, 24.03], [1.04, 2.95, 23.15], [3.3, 5.35, 24.76], [0.46, 3.46, 49.24], [0.32, 1.29, 48.95], [3.53, 1.18, 46.87], [0.42, 0.89, 47.4], [6.28, 4.47, 47.04], [1.8, 4.68, 47.11], [4.77, 2.57, 45.97], [0.28, 2.15, 46.34], [6.21, 3.25, 45.95], [2.48, 3.44, 45.42], [6.49, 3.88, 44.46], [4.64, 0.71, 44.27], [1.01, 5.28, 43.88], [2.76, 2.04, 43.71], [6.17, 2.55, 42.74], [2.68, 2.75, 42.25], [3.87, 3.89, 42.14], [1.24, 3.35, 41.96], [5.66, 1.09, 41.26], [3.03, 1.59, 41.13], [4.21, 5.05, 41.01], [0.72, 4.84, 40.52], [4.1, 4.36, 39.54], [5.87, 2.91, 39.49], [2.33, 3.09, 38.9], [0.57, 1.65, 38.86], [4.26, 1.16, 37.87], [0.65, 0.96, 37.39], [6.56, 4.42, 37.28], [2.1, 4.96, 37.1], [4.78, 2.62, 36.4], [0.3, 2.12, 36.26], [6.22, 3.27, 36.14], [2.61, 3.48, 35.66], [6.33, 3.96, 34.67], [4.56, 0.8, 34.62], [1.0, 5.22, 34.05], [2.76, 2.05, 33.99], [6.17, 2.55, 33.01], [2.68, 2.75, 32.52], [3.87, 3.89, 32.41], [1.24, 3.35, 32.23], [5.66, 1.09, 31.53], [3.03, 1.59, 31.4], [4.21, 5.05, 31.28], [0.72, 4.84, 30.79], [4.09, 4.33, 29.84], [5.93, 2.97, 29.75], [2.23, 3.11, 29.06], [0.49, 1.54, 29.03], [4.28, 1.26, 28.26], [0.41, 0.96, 27.52], [6.56, 4.5, 27.57], [2.1, 4.77, 27.27], [4.53, 2.99, 27.06], [7.0, 2.14, 26.5], [5.95, 3.42, 26.46], [2.49, 2.6, 26.0], [5.92, 4.09, 25.0], [7.05, 5.97, 24.01], [0.46, 8.07, 49.24], [0.32, 5.9, 48.95], [3.53, 5.79, 46.87], [0.42, 5.5, 47.4], [6.28, 9.08, 47.04], [1.8, 0.07, 47.11], [4.77, 7.18, 45.97], [0.28, 6.76, 46.34], [6.21, 7.86, 45.95], [2.48, 8.05, 45.42], [6.49, 8.49, 44.46], [4.64, 5.32, 44.27], [1.01, 0.67, 43.88], [2.76, 6.65, 43.71], [6.17, 7.16, 42.74], [2.68, 7.36, 42.25], [3.87, 8.5, 42.14], [1.24, 7.96, 41.96], [5.66, 5.7, 41.26], [3.03, 6.2, 41.13], [4.21, 0.44, 41.01], [0.72, 0.23, 40.52], [4.1, 8.97, 39.54], [5.87, 7.52, 39.49], [2.33, 7.7, 38.9], [0.57, 6.26, 38.86], [4.26, 5.77, 37.87], [0.65, 5.57, 37.39], [6.56, 9.03, 37.28], [2.1, 0.36, 37.1], [4.78, 7.22, 36.4], [0.3, 6.73, 36.26], [6.22, 7.88, 36.14], [2.61, 8.08, 35.66], [6.33, 8.57, 34.67], [4.56, 5.41, 34.62], [1.0, 0.62, 34.05], [2.76, 6.66, 33.99], [6.17, 7.16, 33.01], [2.68, 7.36, 32.52], [3.87, 8.5, 32.41], [1.24, 7.96, 32.23], [5.66, 5.7, 31.53], [3.03, 6.2, 31.4], [4.21, 0.44, 31.28], [0.72, 0.23, 30.79], [4.12, 8.95, 29.81], [5.92, 7.47, 29.68], [2.38, 7.66, 29.29], [0.69, 6.25, 29.08], [4.24, 5.69, 28.11], [0.74, 5.52, 27.61], [6.43, 8.93, 27.43], [1.82, 0.51, 26.91], [4.88, 7.02, 26.46], [0.45, 6.7, 26.5], [6.31, 7.77, 26.24], [3.28, 8.32, 26.64], [6.49, 8.33, 24.76], [0.64, 0.8, 24.23]], "relaxed_positions_A": [[5.35, 4.99, 6.76], [3.61, 7.66, 6.94], [7.06, 7.68, 6.92], [5.32, 1.89, 7.58], [1.76, 4.46, 7.66], [1.78, 1.1, 7.94], [1.77, 6.72, 7.82], [5.32, 2.57, 9.73], [5.33, 8.08, 9.91], [5.31, 4.8, 10.01], [1.76, 7.49, 9.99], [3.53, 1.63, 10.74], [0.02, 1.64, 10.75], [1.78, 4.44, 11.04], [1.78, 9.06, 12.91], [3.51, 6.26, 13.17], [0.04, 6.26, 13.17], [1.78, 2.93, 13.99], [5.33, 0.18, 14.03], [5.33, 3.45, 14.1], [5.33, 7.15, 14.16], [1.78, 2.06, 16.1], [1.78, 5.77, 16.16], [1.78, 9.04, 16.22], [5.33, 6.29, 16.26], [3.59, 2.96, 17.09], [7.06, 2.96, 17.09], [5.33, 0.16, 17.35], [5.34, 4.94, 19.18], [3.46, 8.13, 19.6], [6.97, 8.0, 19.72], [5.58, 2.18, 20.99], [1.8, 4.91, 19.67], [1.71, 1.73, 20.14], [1.72, 6.99, 20.48], [5.73, 3.17, 23.21], [5.1, 8.51, 22.35], [5.18, 5.32, 22.27], [1.78, 7.37, 22.74], [4.06, 1.72, 24.05], [1.06, 2.98, 23.18], [3.3, 5.36, 24.76], [0.46, 3.46, 49.22], [0.33, 1.29, 48.93], [3.53, 1.18, 46.84], [0.42, 0.89, 47.38], [6.28, 4.47, 47.02], [1.8, 4.68, 47.09], [4.77, 2.57, 45.95], [0.29, 2.15, 46.32], [6.21, 3.25, 45.93], [2.48, 3.44, 45.4], [6.49, 3.88, 44.44], [4.64, 0.71, 44.25], [1.01, 5.28, 43.85], [2.77, 2.04, 43.69], [6.17, 2.55, 42.72], [2.69, 2.75, 42.23], [3.87, 3.89, 42.12], [1.24, 3.35, 41.94], [5.66, 1.09, 41.24], [3.04, 1.59, 41.11], [4.22, 5.05, 40.99], [0.72, 4.84, 40.5], [4.11, 4.36, 39.52], [5.87, 2.91, 39.47], [2.33, 3.09, 38.88], [0.58, 1.65, 38.84], [4.27, 1.16, 37.85], [0.65, 0.96, 37.37], [6.57, 4.42, 37.25], [2.1, 4.96, 37.08], [4.78, 2.61, 36.38], [0.3, 2.12, 36.24], [6.22, 3.27, 36.12], [2.61, 3.47, 35.63], [6.33, 3.96, 34.65], [4.56, 0.8, 34.59], [1.0, 5.22, 34.03], [2.76, 2.05, 33.97], [6.17, 2.55, 32.99], [2.69, 2.75, 32.5], [3.87, 3.89, 32.39], [1.24, 3.35, 32.21], [5.66, 1.09, 31.51], [3.04, 1.59, 31.37], [4.22, 5.05, 31.26], [0.72, 4.84, 30.77], [4.1, 4.33, 29.81], [5.93, 2.96, 29.76], [2.24, 3.12, 29.04], [0.5, 1.55, 29.03], [4.27, 1.26, 28.24], [0.42, 0.96, 27.52], [6.55, 4.49, 27.56], [2.09, 4.76, 27.26], [4.51, 2.99, 27.05], [6.98, 2.14, 26.5], [5.94, 3.42, 26.46], [2.45, 2.63, 25.96], [5.92, 4.08, 25.0], [7.04, 5.96, 24.01], [0.46, 8.07, 49.22], [0.33, 5.9, 48.93], [3.53, 5.79, 46.84], [0.42, 5.5, 47.38], [6.28, 9.08, 47.02], [1.8, 0.07, 47.09], [4.77, 7.18, 45.95], [0.29, 6.76, 46.32], [6.21, 7.85, 45.93], [2.48, 8.04, 45.4], [6.49, 8.49, 44.44], [4.64, 5.32, 44.25], [1.01, 0.67, 43.85], [2.77, 6.65, 43.69], [6.17, 7.15, 42.72], [2.69, 7.35, 42.23], [3.87, 8.5, 42.12], [1.24, 7.96, 41.94], [5.66, 5.7, 41.24], [3.04, 6.19, 41.11], [4.22, 0.44, 40.99], [0.72, 0.23, 40.5], [4.11, 8.96, 39.52], [5.87, 7.51, 39.47], [2.33, 7.7, 38.88], [0.58, 6.26, 38.84], [4.27, 5.77, 37.85], [0.65, 5.57, 37.37], [6.57, 9.03, 37.25], [2.1, 0.35, 37.08], [4.78, 7.22, 36.38], [0.3, 6.73, 36.24], [6.22, 7.88, 36.12], [2.61, 8.08, 35.63], [6.33, 8.57, 34.65], [4.56, 5.41, 34.59], [1.0, 0.61, 34.03], [2.76, 6.66, 33.97], [6.17, 7.15, 32.99], [2.69, 7.35, 32.5], [3.87, 8.5, 32.39], [1.24, 7.96, 32.21], [5.66, 5.7, 31.51], [3.04, 6.19, 31.37], [4.22, 0.44, 31.26], [0.72, 0.23, 30.77], [4.13, 8.95, 29.79], [5.92, 7.47, 29.67], [2.38, 7.64, 29.27], [0.68, 6.25, 29.08], [4.23, 5.69, 28.08], [0.72, 5.52, 27.6], [6.45, 8.93, 27.44], [1.83, 0.52, 26.89], [4.88, 7.04, 26.45], [0.44, 6.69, 26.49], [6.32, 7.78, 26.24], [3.27, 8.32, 26.65], [6.5, 8.34, 24.76], [0.61, 0.82, 24.23]], "largest_force_eV_per_A": 0.018}, "notes_on_the_results": {"warnings": ["The slab of Ag₂SiO₃ carries a field, by which its levels are put 0.14 eV higher at the interface than in its middle. The values are less sure for that.", "The joined cell has rearranged, moving an atom of Rb in Rb₂ZnCl₄ by 2.1 Å and an atom of Ag in Ag₂SiO₃ by 1.3 Å, and another search could end elsewhere.", "In the joined cell, through much of the slab of Rb₂ZnCl₄, some distances between neighbours have changed by about 0.5 Å beyond any strain, so it may no longer have the structure that is named.", "Alone, the slab of Ag₂SiO₃ has rearranged, moving an atom of Ag by 2.9 Å. Its bare levels are that slab's, and the work is measured against it."]}, "run_times": ["structure search with the learned potential PET-MAD and D3 (162 atoms): 690 s on 16 vCPUs (AMD EPYC).", "r²SCAN+rVV10 potentials and edges of a bulk crystal in our DFT code, 2 runs (24 to 28 atoms): 13 to 16 s each on 16 vCPUs (AMD EPYC).", "HSE06 band edges of a bulk crystal in our DFT code, 2 runs (24 to 28 atoms): 9 to 16 s each on 60 vCPUs (AMD EPYC, Intel Xeon).", "r²SCAN+rVV10 relaxation of a slab in our DFT code, 3 runs (42 to 162 atoms): 41 to 147 s each on 16 vCPUs (AMD EPYC).", "r²SCAN+rVV10 single point of a slab in our DFT code, 3 runs (42 to 162 atoms): 16 to 177 s each on 16 vCPUs (AMD EPYC)."]}